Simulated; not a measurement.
{"formula": "Hf3Nb3Ru10B4", "space_group": "Amm2", "property": "Bader charges", "method": {"name": "r²SCAN, with Bader's analysis of the density", "program": "our DFT code", "known_error": "In our tests on over 100 crystals, our DFT code's and VASP's mean charges of an element differed by 0.01 e in the median, and by about 0.3 e at most, in perchlorates, where our DFT code's match a calculation with all the electrons."}, "notes": ["Sites are numbered by element in the order of the structure's list, and are given only where an element's atoms differ by 0.05 e or more.", "A Bader charge is not an oxidation state: in a salt it's usually smaller, and in an alloy it also counts how the atoms share the space.", "Our own script averages the atoms' charges, and gives any maximum of the density on a bond between two like atoms of a non-metal or metalloid to those atoms.", "Electrons between the atoms, as in an electride, count as an atom's unless the density has a maximum there.", "The values leave out spin–orbit coupling."], "structure": {"cell": {"a": 3.071, "b": 13.295, "c": 13.295}, "sites": [["Hf", "2a", 0, 0, 0], ["Hf", "4d", 0, 0.1758, 0.3238], ["Nb", "2a", 0, 0, 0.6479], ["Nb", "4d", 0, 0.2494, 0.0739], ["Ru", "2b", 0.5, 0, 0.3254], ["Ru", "2b", 0.5, 0, 0.8208], ["Ru", "4e", 0.5, 0.1045, 0.5033], ["Ru", "4e", 0.5, 0.1059, 0.1485], ["Ru", "4e", 0.5, 0.1744, 0.7172], ["Ru", "4e", 0.5, 0.176, 0.9294], ["B", "2a", 0, 0, 0.2035], ["B", "2a", 0, 0, 0.4463], ["B", "4d", 0, 0.1215, 0.8238]], "relaxed_in": "r²SCAN", "starting_structure": "a guess, made by putting other elements into another crystal's structure, and relaxing or resizing it with learned potentials"}, "values": {"mean_charges_e": {"Hf": 1.75, "Nb": 1.28, "Ru": -0.78, "B": -0.33}, "charges_of_unlike_sites_e": {"Nb1": 1.39, "Nb2": 1.23, "Ru1": -0.59, "Ru2": -0.52, "Ru3": -0.79, "Ru4": -0.87, "Ru5": -0.8, "Ru6": -0.87}, "mean_basin_volumes_Å3": {"Hf": 12.4, "Nb": 12.6, "Ru": 16.5, "B": 7.7}}, "ground_state": {"method": "r²SCAN", "program": "our DFT code", "energy_above_hull_meV_per_atom": 0, "magnetic_order": "none"}, "run_times": {"this_property": ["Our DFT code, r²SCAN single point with Bader charges (20 atoms, 324 k-points): 85 s on 16 vCPUs (Intel Xeon)."]}}